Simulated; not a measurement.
{"formula": "LaIr4Ga", "space_group": "P6/mmm", "property": "orbital make-up of the electronic states", "method": {"name": "r²SCAN, with Löwdin's projections of the states", "program": "our DFT code", "known_error": "In our tests on 61 crystals, our DFT code and VASP agreed within 0.05 eV on a centre and 1 point on a share nine times in ten, but another choice of orbitals often changes a share by 10 to 60% of itself, and typically moves a centre by 0.1 eV, or by 0.3 for an early metal's d and 0.7 for a metal's p."}, "notes": ["Our DFT code projects the states on free atoms' orbitals, made orthogonal by Löwdin's method, and our own script averages over energy, so counts and shares are approximate.", "A shell's centre is the mean energy of the middle 80% of its filled states, over all its element's atoms, and its marks are the means around their 10% and 90% points. Its count includes its share of the bonds, so a formally empty shell has one too.", "Energies are from the Fermi level, and states are counted down to −12 eV, or −17 for La 5d, Ga 4s and Ga 4p. A shell may have gaps between its marks, so its centre is a mean and needn't be a level. Weight in a distant band can pull a mark far out, and the centre too.", "Densities of states are of both spins, and are converged to about 5%, except beside narrow peaks and in dips. Those at the Fermi level are averaged over about 0.1 eV, so beside a steep edge they take in its tail.", "The rest of the states lies in shells that aren't named, such as most elements' outer s, or in no orbital, as between the atoms. Most metals' empty p shells aren't projected on, so their neighbours' counts and shares take in part of that weight.", "The d shell of La is wide enough to take in part of the neighbours' states, so its weight in the filled states and at the Fermi level can be too high.", "The f shell of La is empty in the free atom, so its count is mixed in from other states, and its weight in the filled states and at the Fermi level depends much on the projection.", "These states are calculated without spin–orbit coupling, which would split Ir 5d."], "structure": {"cell": {"a": 5.472, "c": 8.195}, "sites": [["La", "1a", 0, 0, 0], ["La", "1b", 0, 0, 0.5], ["Ir", "2c", "1/3", "2/3", 0], ["Ir", "6i", 0.5, 0, 0.254], ["Ga", "2d", "1/3", "2/3", 0.5]], "relaxed_in": "r²SCAN", "starting_structure": "a guess, made by putting other elements into another crystal's structure, and relaxing or resizing it with learned potentials"}, "values": {"filled_shells": {"La 5d": {"electrons_per_atom": 2.1, "centre_eV": -3.05, "lower_mark_eV": -6.6, "upper_mark_eV": -0.8}, "La 4f": {"electrons_per_atom": 0.2, "centre_eV": -1.79, "lower_mark_eV": -4.8, "upper_mark_eV": -0.3}, "Ir 5d": {"electrons_per_atom": 7.9, "centre_eV": -3.01, "lower_mark_eV": -5.6, "upper_mark_eV": -0.7}, "Ga 4s": {"electrons_per_atom": 1.1, "centre_eV": -7.44, "lower_mark_eV": -9.6, "upper_mark_eV": -2.8}, "Ga 4p": {"electrons_per_atom": 2.2, "centre_eV": -4.12, "lower_mark_eV": -8.6, "upper_mark_eV": -1.2}}, "states_at_the_fermi_level_per_eV_per_atom": 0.6, "mean_states_per_eV_per_atom_in_ranges_from_the_fermi_level": {"−1.5 to 0 eV": 1.02, "−0.3 to 0 eV": 0.78, "0 to 0.3 eV": 0.56, "0 to 1.5 eV": 0.56}, "shares_at_the_fermi_level_percent": {"Ir 5d": 82, "La 5d": 4, "Ga 4p": 4, "La 4f": 2, "Ga 4s": 1, "the rest": 7}, "states_at_the_fermi_level_per_eV_per_atom_of_its_element": {"La 5d": 0.16, "La 4f": 0.061, "Ir 5d": 0.73, "Ga 4s": 0.035, "Ga 4p": 0.14}}, "ground_state": {"method": "r²SCAN", "program": "our DFT code", "energy_above_hull_meV_per_atom": 4, "magnetic_order": "none"}, "notes_on_the_results": {"notes": ["Within 1.5 eV of the Fermi level the density of states, per eV and atom and averaged over about 0.1 eV, is highest (1.36) at −0.65 eV. Within 1.5 eV of the Fermi level it is lowest (0.42) at +0.90 eV.", "The remaining notes are on the crystal's structure and ground state.", "Spin–orbit coupling takes the ground state's density of states at the Fermi level from 0.60 to 0.72 per eV per atom."]}, "run_times": {"this_property": ["Our DFT code, r²SCAN single point with density of states (12 atoms, 320 k-points, 1,568-point k-mesh for the density of states): 20 s on 16 vCPUs (AMD EPYC)."]}}